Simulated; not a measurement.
{"formula": "TiTa5Mo6", "space_group": "Immm", "property": "orbital make-up of the electronic states", "method": {"name": "r²SCAN, with Löwdin's projections of the states", "program": "our DFT code", "known_error": "In our tests on 61 crystals, our DFT code and VASP agreed within 0.05 eV on a centre and 1 point on a share nine times in ten, but another choice of orbitals often changes a share by 10 to 60% of itself, and typically moves a centre by 0.1 eV, or by 0.3 for an early metal's d and 0.7 for a metal's p."}, "notes": ["Our DFT code projects the states on free atoms' orbitals, made orthogonal by Löwdin's method, and our own script averages over energy, so counts and shares are approximate.", "A shell's centre is the mean energy of the middle 80% of its filled states, over all its element's atoms, and its marks are the means around their 10% and 90% points. Its count includes its share of the bonds, so a formally empty shell has one too.", "Energies are from the Fermi level, and states are counted down to −17 eV. A shell may have gaps between its marks, so its centre is a mean and needn't be a level. Weight in a distant band can pull a mark far out, and the centre too.", "Densities of states are of both spins, and are converged to about 5%, except beside narrow peaks and in dips. Those at the Fermi level are averaged over about 0.1 eV, so beside a steep edge they take in its tail.", "The rest of the states lies in shells that aren't named, such as most elements' outer s, or in no orbital, as between the atoms. Most metals' empty p shells aren't projected on, so their neighbours' counts and shares take in part of that weight.", "These states are calculated without spin–orbit coupling, which would split Ta 5d."], "values": {"filled_shells": {"Ti 3d": {"electrons_per_atom": 2.8, "centre_eV": -1.34, "lower_mark_eV": -3.4, "upper_mark_eV": -0.2}, "Ta 5d": {"electrons_per_atom": 3.9, "centre_eV": -2.03, "lower_mark_eV": -3.9, "upper_mark_eV": -0.5}, "Mo 4d": {"electrons_per_atom": 5.3, "centre_eV": -1.91, "lower_mark_eV": -3.8, "upper_mark_eV": -0.4}}, "states_at_the_fermi_level_per_eV_per_atom": 0.88, "mean_states_per_eV_per_atom_in_ranges_from_the_fermi_level": {"−1.5 to 0 eV": 1.33, "−0.3 to 0 eV": 1.13, "0 to 0.3 eV": 0.63, "0 to 1.5 eV": 0.45}, "shares_at_the_fermi_level_percent": {"Mo 4d": 52, "Ta 5d": 22, "Ti 3d": 11, "the rest": 15}, "states_at_the_fermi_level_per_eV_per_atom_of_its_element": {"Ti 3d": 1.19, "Ta 5d": 0.46, "Mo 4d": 0.92}}, "structure": {"cell": {"a": 4.535, "b": 6.415, "c": 13.604}, "sites": [["Ti", "2a", 0, 0, 0], ["Ta", "2d", 0.5, 0, 0.5], ["Ta", "4i", 0, 0, 0.3333], ["Ta", "4j", 0.5, 0, 0.1654], ["Mo", "4h", 0, 0.2499, 0.5], ["Mo", "8l", 0, 0.2501, 0.1666]], "relaxed_in": "r²SCAN", "starting_structure": "a guess, made by putting other elements into a known structure and scaling its cell"}, "ground_state": {"method": "r²SCAN", "program": "our DFT code", "energy_above_hull_meV_per_atom": 22, "magnetic_order": "none"}, "notes_on_the_results": {"notes": ["Within 1.5 eV of the Fermi level the density of states, per eV and atom and averaged over about 0.1 eV, is highest (1.72) at −0.55 eV. It stays above half of that from −2.28 to +0.03 eV, which reaches beyond those 1.5 eV. Within 1.5 eV of the Fermi level it is lowest (0.21) at +1.40 eV."]}, "run_times": {"this_property": ["Our DFT code, r²SCAN single point with density of states (12 atoms, 8×8×8 k-mesh, 15×15×15 k-mesh for the density of states): 55 s on 16 vCPUs (AMD EPYC)."]}}